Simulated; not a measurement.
{"material": "R-3c Ga₂O₃(0001) on F-43m InAs(111)A", "family": "junctions of semiconductors and insulators", "design": {"substrate": "InAs", "film": "Ga2O3 R-3c", "fit": 1}, "method": "One abrupt interface between two stoichiometric slabs in vacuum, at 0 K, with the film strained to the substrate. Indices are on the axes of each space group's standard setting. Each crystal was relaxed beforehand in r²SCAN+rVV10 in VASP. The learned potential PET-MAD ranked its faces and endings, and with D3 chose the arrangement, and but for magnetic metals and some other magnets set the film's thinning and inner displacements and each slab's far face, which DFT holds as they are. r²SCAN+rVV10 in our DFT code (PAW, 480 eV, dipole correction) relaxed up to 6 Å on each side of the interface, and the same atoms of each slab alone, for up to three pairs of endings. The values are those of the pair with the highest work of separation less the cost of its two cuts, which is the potential's less what the bare slabs gain in DFT. Band edges are those of the unstrained bulk crystals in HSE06, plus any spin–orbit shift from r²SCAN in VASP, lined up by the atoms' potentials in each slab's middle, and followed to the interface along any field there.", "check_against_measurements": {"summary": "The valence offsets were compared with published measurements on 103 pairs, whatever face was measured, and the conduction offsets on 40, many of them derived from measured gaps. They were 0.91 and 0.93 eV off (root mean square). Half of the valence offsets were within 0.38 eV, but 19 missed by over 1 eV, and the worst by 3.9 eV. Sorted afterwards, those with a face that is said to be made neutral by a partly filled plane, or with a warning of a field, did no better than predicting no change, and those with a gap of over 6 eV were about 1.2 eV off. The work and the dipole are unchecked. About a fifth of the library was added after this comparison: most of its magnets, ordered alloys and semimetals, every crystal of over 24 atoms, and those with Pr, Nd or a noble gas.", "properties": {"valence offset": {"bar": "missed, with a mean error in a change of 0.92 eV, against a bar of 0.35 and 1.76 for predicting no change", "least_change_taken_as_resolved": "0.95 eV"}, "conduction offset": {"bar": "missed, with a mean error in a change of 0.70 eV, against a bar of 0.35 and 1.42 for predicting no change", "least_change_taken_as_resolved": "0.95 eV"}}}, "known_limit": "Our DFT code often warns that a k-mesh, which is shifted off Γ, lacks the crystal's symmetry. For 107 bulk crystals with that warning, the HSE06 gaps were within 0.1 eV of VASP's. Its effect on the slabs is untested.", "warnings": ["Nothing tests how far the two crystals would react in time, or whether this interface could be grown. Other faces, endings or oxygen contents can give very different values."], "caution": "Some of these results are doubtful; see the notes after them.", "substrate": {"formula": "InAs", "space_group": "F-43m", "lattice_lengths_A": [6.088, 6.088, 6.088], "face": "(111)A", "cells_in_the_ending": 4, "outer_planes_before_relaxing": "In₃, As₄ at 0.9 Å", "on_the_relaxed_bare_face": "each element's outermost atom lies at a depth of 0.0 Å for In and 0.1 Å for As", "hse06_gap_eV": 0.29, "r2scan_rvv10_gap_without_spin_orbit_coupling_eV": 0.12, "spin_orbit_coupling_included": true, "bare_ionisation_energy_eV": 4.5, "bare_electron_affinity_eV": 4.21}, "film": {"formula": "Ga2O3", "space_group": "R-3c", "lattice_lengths_A": [4.985, 4.985, 13.421], "face": "(0001)", "cells_in_the_ending": 1, "outer_planes_before_relaxing": "Ga, O₃ at 0.8 Å, Ga at 1.6 Å, Ga at 2.2 Å", "on_the_relaxed_bare_face": "each element's outermost atom lies at a depth of 0.0 Å for Ga and 0.1 Å for O", "note": "The lattice lengths are the unstrained crystal's, and the bare levels the strained film's.", "hse06_gap_eV": 4.63, "r2scan_rvv10_gap_without_spin_orbit_coupling_eV": 3.53, "spin_orbit_coupling_included": true, "bare_ionisation_energy_eV": 7.92, "bare_electron_affinity_eV": 3.28}, "fit": "3 cells of Ga₂O₃(0001) on 4 of InAs(111)A, with [01-10] along [10-1], in 64.2 Å² and 176 atoms; the film is strained by −0.3% and −0.3% in the plane and +0.3% along its normal", "values": {"valence_offset_eV": -3.36, "conduction_offset_eV": 0.98, "work_of_separation_J_per_m2": 0.97, "shortest_distance_across_A": 2.35, "interface_dipole_eV": 0.06, "alignment": "straddling (type I), with the lower conduction edge in InAs and the higher valence edge in InAs"}, "standard_errors": {}, "definitions": {"valence_offset_eV": "The film's valence edge less the substrate's.", "conduction_offset_eV": "The film's conduction edge less the substrate's.", "work_of_separation_J_per_m2": "The energy to part the interface into two relaxed slabs, with the film still strained.", "shortest_distance_across_A": "The shortest distance between an atom of the substrate and one of the film.", "interface_dipole_eV": "How far joining raises the film's levels against the substrate's, from where a common vacuum level puts them."}, "search": ["the learned potential PET-MAD, with D3's dispersion, relaxed 32 placings of 2 pairs of endings, and has a work of separation of 0.96 J/m² for this one", "InAs(111)A is made neutral by a partly filled outer plane, and ends, before relaxing and in 4 cells of its face, in In₃, As₄ at 0.9 Å", "Ga₂O₃ ends, before relaxing and in one cell of its face, in Ga, O₃ at 0.8 Å, Ga at 1.6 Å, Ga at 2.2 Å"], "other_endings": ["in the same DFT with InAs ending in As, In₄ at 2.6 Å, which ranks 0.38 J/m² behind: valence offset −3.84 eV, conduction offset +0.50 eV, dipole −1.15 eV and work of separation 0.75 J/m², with a bare ionisation energy of 5.23 eV for InAs and O–As nearest across (its joined cell's furthest atom, of Ga, moved 1.21 Å; less sure, for a rearranged joined cell and a rearranged bare slab)"], "bonding": "shortest distance across 2.35 Å (O–In, the film's atom first); contacts within 1.17 times their covalent radii and 0.7 Å of both atoms' shortest: O–In 4.7 per nm² at 2.35–2.36 Å, Ga–As 1.6 per nm² at 2.43 Å", "structure": {"cell_A": [[8.609, 0.0, 0.0], [-4.305, 7.456, 0.0], [0.0, 0.0, 56.0]], "symbols": "In As As As As In In In In As As As As In In In In As As As As In In In In As As As As In In In In As As As As In In In In As As As As In In In In As As As As In In In Ga O O O Ga Ga O O O Ga Ga O O O Ga Ga O O O Ga Ga O O O Ga Ga O O O Ga Ga O O O Ga Ga O O O Ga Ga O O O Ga Ga O O O Ga Ga O O O Ga Ga O O O Ga Ga O O O Ga Ga O O O Ga Ga O O O Ga Ga O O O Ga Ga O O O Ga Ga O O O Ga Ga O O O Ga Ga O O O Ga Ga O O O Ga Ga O O O Ga Ga O O O Ga Ga O O O Ga", "substrate_atoms": 56, "positions_from_the_learned_potential_A": [[0.0, 7.45, 7.39], [2.04, 6.27, 8.89], [4.3, 2.35, 8.89], [-2.03, 6.27, 8.9], [-0.0, 2.48, 8.42], [0.0, 0.14, 9.59], [-2.02, 3.65, 9.59], [0.01, 7.45, 10.24], [2.02, 3.65, 9.59], [4.31, 7.45, 12.29], [6.46, 3.73, 12.29], [4.3, 0.0, 12.72], [2.16, 3.73, 12.29], [2.15, 1.24, 13.25], [-0.0, 4.97, 13.25], [6.46, 1.24, 13.25], [4.3, 4.97, 13.25], [2.15, 1.24, 15.89], [-0.0, 4.97, 15.89], [6.46, 1.24, 15.89], [4.3, 4.97, 15.89], [4.3, 2.49, 16.76], [2.15, 6.21, 16.76], [0.0, 2.49, 16.76], [-2.15, 6.21, 16.76], [4.3, 2.49, 19.4], [2.15, 6.21, 19.4], [0.0, 2.49, 19.4], [-2.15, 6.21, 19.4], [-2.15, 3.73, 20.28], [4.3, 7.46, 20.28], [2.15, 3.73, 20.28], [-0.0, 7.46, 20.28], [-2.15, 3.73, 22.92], [4.3, 7.46, 22.92], [2.15, 3.73, 22.92], [-0.0, 7.46, 22.92], [0.0, 4.97, 23.79], [2.15, 1.24, 23.79], [4.3, 4.97, 23.79], [6.46, 1.24, 23.79], [-0.0, 4.97, 26.47], [2.11, 1.25, 26.41], [4.33, 5.02, 26.41], [6.47, 1.2, 26.41], [2.17, 6.19, 27.37], [4.3, 2.49, 27.07], [-2.15, 6.26, 27.37], [-0.04, 2.48, 27.37], [2.45, 6.28, 29.98], [4.3, 2.49, 29.75], [-2.36, 6.45, 29.98], [-0.1, 2.19, 29.98], [-2.06, 3.9, 30.48], [0.1, 7.3, 30.48], [1.96, 3.72, 30.48], [-0.01, 0.01, 48.61], [2.8, 6.53, 48.47], [-2.75, 6.64, 48.47], [-0.07, 6.75, 48.47], [5.73, 0.01, 47.58], [2.86, 4.98, 47.23], [1.43, 5.93, 46.23], [7.06, 0.79, 46.23], [4.4, 0.77, 46.23], [8.6, 0.01, 45.37], [5.73, 0.01, 44.81], [-0.01, 1.52, 43.97], [2.99, 6.71, 43.97], [-3.0, 6.71, 43.97], [2.86, 4.98, 43.14], [-0.01, 0.01, 42.56], [7.17, 0.99, 41.73], [4.17, 5.74, 41.73], [1.55, 5.74, 41.73], [5.73, 0.01, 40.9], [2.86, 4.98, 40.32], [5.73, 1.52, 39.49], [0.12, 6.71, 39.49], [2.74, 6.71, 39.49], [-0.01, 0.01, 38.66], [5.73, 0.01, 38.07], [4.31, 5.95, 37.24], [1.3, 0.78, 37.24], [7.29, 0.76, 37.24], [2.89, 5.0, 36.4], [8.6, 0.01, 35.82], [2.86, 6.49, 35.02], [-2.74, 6.71, 35.02], [-0.07, 6.64, 34.9], [5.8, 0.01, 33.96], [2.92, 5.03, 33.6], [1.46, 5.9, 32.78], [7.09, 0.78, 32.72], [4.32, 0.7, 32.62], [8.6, 0.01, 31.93], [-0.01, 4.98, 48.61], [-1.5, 4.05, 48.47], [1.55, 4.15, 48.47], [4.24, 4.26, 48.47], [-2.88, 4.98, 47.58], [-1.44, 2.5, 47.23], [5.74, 3.45, 46.23], [-1.55, 5.76, 46.23], [4.4, 5.74, 46.23], [-0.01, 4.98, 45.37], [5.73, 4.98, 44.81], [-0.01, 6.49, 43.97], [-1.31, 4.23, 43.97], [1.3, 4.23, 43.97], [-1.44, 2.5, 43.14], [-0.01, 4.98, 42.56], [-1.44, 5.96, 41.73], [-0.13, 3.25, 41.73], [5.86, 3.25, 41.73], [5.73, 4.98, 40.9], [7.17, 2.5, 40.32], [-2.88, 6.49, 39.49], [4.43, 4.23, 39.49], [-1.57, 4.23, 39.49], [-0.01, 4.98, 38.66], [-2.88, 4.98, 38.07], [-0.03, 3.47, 37.25], [1.32, 5.72, 37.25], [-1.31, 5.76, 37.25], [7.17, 2.47, 36.4], [-0.01, 4.98, 35.97], [-1.41, 4.1, 34.9], [1.47, 4.21, 34.9], [4.19, 4.21, 34.92], [-2.9, 5.04, 33.96], [7.18, 2.42, 33.6], [5.84, 3.42, 32.62], [-1.53, 5.79, 32.78], [4.39, 5.77, 32.72], [-0.01, 4.98, 33.33], [4.3, 2.5, 48.61], [2.8, 1.56, 48.47], [5.86, 1.67, 48.47], [-0.07, 1.78, 48.47], [1.43, 2.5, 47.58], [2.86, 0.01, 47.23], [1.43, 0.96, 46.23], [2.76, 3.27, 46.23], [0.09, 3.26, 46.23], [4.3, 2.5, 45.37], [1.43, 2.5, 44.81], [4.3, 4.01, 43.97], [2.99, 1.74, 43.97], [5.61, 1.74, 43.97], [2.86, 0.01, 43.14], [4.3, 2.5, 42.56], [2.86, 3.47, 41.73], [4.17, 0.77, 41.73], [1.55, 0.77, 41.73], [1.43, 2.5, 40.9], [2.86, 0.01, 40.32], [1.43, 4.01, 39.49], [0.12, 1.74, 39.49], [2.74, 1.74, 39.49], [4.3, 2.5, 38.66], [1.43, 2.5, 38.07], [4.3, 0.98, 37.2], [5.62, 3.25, 37.19], [2.98, 3.26, 37.19], [2.84, 0.02, 36.4], [4.3, 2.5, 35.8], [2.87, 1.55, 34.92], [5.83, 1.73, 34.92], [-0.14, 1.75, 35.02], [1.39, 2.44, 33.96], [2.79, 0.04, 33.6], [1.42, 0.94, 32.72], [2.73, 3.37, 32.62], [0.05, 3.25, 32.78], [4.3, 2.49, 32.2]], "relaxed_positions_A": [[0.0, 7.45, 7.39], [2.04, 6.27, 8.89], [4.3, 2.35, 8.89], [-2.03, 6.27, 8.9], [-0.0, 2.48, 8.42], [0.0, 0.14, 9.59], [-2.02, 3.65, 9.59], [0.01, 7.45, 10.24], [2.02, 3.65, 9.59], [4.31, 7.45, 12.29], [6.46, 3.73, 12.29], [4.3, 0.0, 12.72], [2.16, 3.73, 12.29], [2.15, 1.24, 13.25], [0.0, 4.97, 13.25], [6.46, 1.24, 13.25], [4.3, 4.97, 13.25], [2.15, 1.24, 15.89], [0.0, 4.97, 15.89], [6.46, 1.24, 15.89], [4.3, 4.97, 15.89], [4.3, 2.49, 16.76], [2.15, 6.21, 16.76], [0.0, 2.49, 16.76], [-2.15, 6.21, 16.76], [4.3, 2.49, 19.4], [2.15, 6.21, 19.4], [0.0, 2.49, 19.4], [-2.15, 6.21, 19.4], [-2.15, 3.73, 20.28], [4.3, 7.46, 20.28], [2.15, 3.73, 20.28], [0.0, 7.46, 20.28], [-2.15, 3.73, 22.92], [4.3, 7.46, 22.92], [2.15, 3.73, 22.92], [0.0, 7.46, 22.92], [0.0, 4.97, 23.79], [2.15, 1.24, 23.79], [4.3, 4.97, 23.79], [6.46, 1.24, 23.79], [-0.03, 4.99, 26.47], [2.09, 1.27, 26.42], [4.31, 5.02, 26.42], [6.47, 1.2, 26.42], [2.15, 6.18, 27.39], [4.3, 2.49, 27.07], [-2.17, 6.27, 27.39], [-0.05, 2.49, 27.39], [2.43, 6.27, 30.01], [4.31, 2.5, 29.79], [-2.4, 6.48, 30.01], [-0.12, 2.21, 30.01], [-2.06, 3.94, 30.51], [0.08, 7.29, 30.5], [1.95, 3.72, 30.49], [-0.0, 0.01, 48.63], [2.81, 6.53, 48.49], [-2.75, 6.64, 48.49], [-0.06, 6.75, 48.49], [5.74, 0.01, 47.6], [2.87, 4.98, 47.25], [1.44, 5.93, 46.25], [7.06, 0.78, 46.25], [4.4, 0.77, 46.25], [8.61, 0.01, 45.39], [5.74, 0.01, 44.83], [-0.0, 1.52, 43.99], [2.99, 6.71, 43.99], [-3.0, 6.71, 43.99], [2.87, 4.98, 43.16], [-0.0, 0.01, 42.58], [7.17, 0.99, 41.75], [4.17, 5.74, 41.75], [1.56, 5.74, 41.75], [5.74, 0.01, 40.92], [2.87, 4.98, 40.34], [5.74, 1.52, 39.51], [0.12, 6.71, 39.51], [2.74, 6.71, 39.51], [-0.0, 0.01, 38.68], [5.74, 0.01, 38.1], [4.31, 5.95, 37.28], [1.31, 0.77, 37.28], [7.29, 0.76, 37.28], [2.89, 5.0, 36.42], [8.61, 0.01, 35.83], [2.86, 6.49, 35.07], [-2.74, 6.7, 35.07], [-0.07, 6.65, 34.96], [5.8, 0.01, 33.99], [2.93, 5.03, 33.63], [1.46, 5.9, 32.83], [7.1, 0.77, 32.77], [4.33, 0.71, 32.69], [8.61, 0.01, 31.91], [-0.0, 4.98, 48.63], [-1.5, 4.04, 48.49], [1.56, 4.15, 48.49], [4.24, 4.26, 48.49], [-2.87, 4.98, 47.6], [-1.44, 2.5, 47.25], [5.74, 3.45, 46.25], [-1.54, 5.75, 46.25], [4.4, 5.74, 46.25], [-0.0, 4.98, 45.39], [5.74, 4.98, 44.83], [-0.0, 6.49, 43.99], [-1.31, 4.23, 43.99], [1.3, 4.23, 43.99], [-1.44, 2.5, 43.16], [-0.0, 4.98, 42.58], [-1.44, 5.96, 41.75], [-0.13, 3.25, 41.75], [5.86, 3.25, 41.75], [5.74, 4.98, 40.92], [7.17, 2.5, 40.34], [-2.87, 6.49, 39.51], [4.43, 4.23, 39.51], [-1.56, 4.23, 39.51], [-0.0, 4.98, 38.68], [-2.87, 4.98, 38.1], [-0.03, 3.47, 37.29], [1.32, 5.72, 37.29], [-1.3, 5.76, 37.29], [7.18, 2.47, 36.42], [-0.0, 4.98, 35.99], [-1.41, 4.09, 34.96], [1.47, 4.2, 34.96], [4.19, 4.21, 34.97], [-2.9, 5.03, 33.99], [7.19, 2.41, 33.63], [5.83, 3.42, 32.69], [-1.53, 5.79, 32.83], [4.39, 5.78, 32.78], [-0.0, 4.98, 33.35], [4.3, 2.5, 48.63], [2.81, 1.56, 48.49], [5.86, 1.67, 48.49], [-0.06, 1.78, 48.49], [1.43, 2.5, 47.6], [2.87, 0.01, 47.25], [1.44, 0.96, 46.25], [2.76, 3.27, 46.25], [0.1, 3.26, 46.25], [4.3, 2.49, 45.39], [1.43, 2.5, 44.83], [4.3, 4.01, 43.99], [2.99, 1.74, 43.99], [5.61, 1.74, 43.99], [2.87, 0.01, 43.16], [4.3, 2.5, 42.58], [2.87, 3.47, 41.75], [4.17, 0.76, 41.75], [1.56, 0.77, 41.75], [1.43, 2.5, 40.92], [2.87, 0.01, 40.34], [1.43, 4.01, 39.51], [0.12, 1.74, 39.51], [2.74, 1.74, 39.51], [4.3, 2.5, 38.68], [1.43, 2.5, 38.1], [4.3, 0.98, 37.24], [5.62, 3.25, 37.24], [2.99, 3.26, 37.24], [2.84, 0.02, 36.42], [4.3, 2.49, 35.83], [2.87, 1.54, 34.97], [5.84, 1.73, 34.97], [-0.13, 1.75, 35.07], [1.4, 2.44, 33.99], [2.79, 0.04, 33.63], [1.41, 0.93, 32.78], [2.74, 3.36, 32.69], [0.06, 3.25, 32.83], [4.3, 2.5, 32.22]], "largest_force_eV_per_A": 0.057}, "notes_on_the_results": {"warnings": ["InAs's bare levels, and so the dipole, are those of its partly filled plane, and may be far from a real surface's. So may the line-up, where the crystals hardly bond.", "r²SCAN all but closes InAs's gap, so its edges are less sure.", "The joined cell has rearranged, moving an atom of Ga in Ga₂O₃ by 1.4 Å, and another search could end elsewhere."]}, "run_times": ["structure search with the learned potential PET-MAD and D3 (176 atoms): 580 s on 16 vCPUs (AMD EPYC).", "r²SCAN+rVV10 potentials and edges of a bulk crystal in our DFT code, 2 runs (2 to 10 atoms): 4 to 5 s each on 16 vCPUs (AMD EPYC).", "HSE06 band edges of a bulk crystal in our DFT code, 2 runs (2 to 10 atoms): 6 to 7 s each on 16 vCPUs (AMD EPYC).", "r²SCAN+rVV10 relaxation of a slab in our DFT code, 5 runs (56 to 176 atoms): 42 to 653 s each on 16 vCPUs (AMD EPYC).", "r²SCAN+rVV10 single point of a slab in our DFT code, 2 runs (176 atoms): 286 to 301 s each on 60 vCPUs (AMD EPYC, Intel Xeon).", "r²SCAN+rVV10 single point of a slab in our DFT code, 3 runs (56 to 120 atoms): 65 to 145 s each on 16 vCPUs (AMD EPYC, Intel Xeon)."]}